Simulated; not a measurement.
{"material": "P-1 HfZrO₄(101) [baddeleyite (-101)] on Pmc2₁ InGaN₂(110) [wurtzite (10-10)]", "family": "junctions of semiconductors and insulators", "design": {"substrate": "InGaN2", "film": "HfZrO4", "fit": 1}, "method": "One abrupt interface between two stoichiometric slabs in vacuum, at 0 K, with the film strained to the substrate. Indices are on the axes of each space group's standard setting. Each crystal was relaxed beforehand in r²SCAN+rVV10 in VASP. The learned potential PET-MAD ranked its faces and endings, and with D3 chose the arrangement, and but for magnetic metals and some other magnets set the film's thinning and inner displacements and each slab's far face, which DFT holds as they are. r²SCAN+rVV10 in our DFT code (PAW, 480 eV, dipole correction) relaxed up to 6 Å on each side of the interface, and the same atoms of each slab alone, for up to three pairs of endings. The values are those of the pair with the highest work of separation less the cost of its two cuts, which is the potential's less what the bare slabs gain in DFT. Band edges are those of the unstrained bulk crystals in HSE06, plus any spin–orbit shift from r²SCAN in VASP, lined up by the atoms' potentials in each slab's middle, and followed to the interface along any field there.", "check_against_measurements": {"summary": "The valence offsets were compared with published measurements on 103 pairs, whatever face was measured, and the conduction offsets on 40, many of them derived from measured gaps. They were 0.91 and 0.93 eV off (root mean square). Half of the valence offsets were within 0.38 eV, but 19 missed by over 1 eV, and the worst by 3.9 eV. Sorted afterwards, those with a face that is said to be made neutral by a partly filled plane, or with a warning of a field, did no better than predicting no change, and those with a gap of over 6 eV were about 1.2 eV off. The work and the dipole are unchecked. About a fifth of the library was added after this comparison: most of its magnets, ordered alloys and semimetals, every crystal of over 24 atoms, and those with Pr, Nd or a noble gas.", "properties": {"valence offset": {"bar": "missed, with a mean error in a change of 0.92 eV, against a bar of 0.35 and 1.76 for predicting no change", "least_change_taken_as_resolved": "0.95 eV"}, "conduction offset": {"bar": "missed, with a mean error in a change of 0.70 eV, against a bar of 0.35 and 1.42 for predicting no change", "least_change_taken_as_resolved": "0.95 eV"}}}, "warnings": ["Under this face, HfZrO₄'s ordered cell has planes with unlike shares of Hf and Zr, where a random alloy's are alike. So its bare levels and the values belong to this ordering and ending, and needn't be the alloy's.", "InGaN₂ is a small ordered cell, which stands for a crystal whose mixed atoms are usually disordered. Its gap and band edges may differ from a random one's by a few tenths of an eV.", "HfZrO₄ is a small ordered cell, which stands for a crystal whose mixed atoms are usually disordered. Its gap and band edges may differ from a random one's by a few tenths of an eV.", "Nothing tests how far the two crystals would react in time, or whether this interface could be grown. Other faces, endings or oxygen contents can give very different values."], "caution": "Some of these results are doubtful; see the notes after them.", "substrate": {"formula": "InGaN2", "space_group": "Pmc2_1", "lattice_lengths_A": [3.341, 5.848, 5.45], "face": "(110)", "cells_in_the_ending": 1, "outer_planes_before_relaxing": "InGaN₂, InGaN₂ at 1.0 Å, InGaN₂ at 3.0 Å", "on_the_relaxed_bare_face": "each element's outermost atom lies at a depth of 0.0 Å for N, 0.1 Å for In and 0.4 Å for Ga", "hse06_gap_eV": 1.59, "r2scan_rvv10_gap_without_spin_orbit_coupling_eV": 0.82, "spin_orbit_coupling_included": true, "bare_ionisation_energy_eV": 5.95, "bare_electron_affinity_eV": 4.36}, "film": {"formula": "HfZrO4", "space_group": "P-1", "lattice_lengths_A": [5.118, 5.194, 5.295], "face": "(101)", "cells_in_the_ending": 1, "outer_planes_before_relaxing": "O, HfO at 0.7 Å, HfO at 1.1 Å, O₂ at 1.9 Å (the cut goes through a plane of O₂, and leaves it partly filled, with O)", "on_the_relaxed_bare_face": "each element's outermost atom lies at a depth of 0.0 Å for O, 0.9 Å for Hf and 2.3 Å for Zr", "note": "The lattice lengths are the unstrained crystal's, and the bare levels the strained film's.", "hse06_gap_eV": 5.37, "r2scan_rvv10_gap_without_spin_orbit_coupling_eV": 4.29, "spin_orbit_coupling_included": true, "bare_ionisation_energy_eV": 7.15, "bare_electron_affinity_eV": 1.78}, "fit": "1 cell of HfZrO₄(101) on 1 of InGaN₂(110), with [010] along [001], in 36.7 Å² and 124 atoms; the film is strained by +4.9% and +0.0% in the plane and −3.0% along its normal", "values": {"valence_offset_eV": -1.61, "conduction_offset_eV": 2.17, "work_of_separation_J_per_m2": 1.86, "shortest_distance_across_A": 1.94, "interface_dipole_eV": -0.42, "alignment": "straddling (type I), with the lower conduction edge in InGaN₂ and the higher valence edge in InGaN₂"}, "standard_errors": {}, "definitions": {"valence_offset_eV": "The film's valence edge less the substrate's.", "conduction_offset_eV": "The film's conduction edge less the substrate's.", "work_of_separation_J_per_m2": "The energy to part the interface into two relaxed slabs, with the film still strained.", "shortest_distance_across_A": "The shortest distance between an atom of the substrate and one of the film.", "interface_dipole_eV": "How far joining raises the film's levels against the substrate's, from where a common vacuum level puts them."}, "search": ["the learned potential PET-MAD, with D3's dispersion, relaxed 64 placings of 2 pairs of endings, and has a work of separation of 1.79 J/m² for this one", "InGaN₂ ends, before relaxing and in one cell of its face, in InGaN₂, InGaN₂ at 1.0 Å, InGaN₂ at 3.0 Å", "HfZrO₄ ends, before relaxing and in one cell of its face, in O, HfO at 0.7 Å, HfO at 1.1 Å, O₂ at 1.9 Å (the cut goes through a plane of O₂, and leaves it partly filled, with O)", "InGaN₂'s indices are on its ordered cell's axes, and its (110) is the (10-10) face of its parent wurtzite", "HfZrO₄'s indices are on its ordered cell's axes, and its (101) is the (-101) face of its parent baddeleyite"], "other_endings": ["in the same DFT with HfZrO₄ ending in O, ZrO at 0.7 Å, ZrO at 1.1 Å, O₂ at 1.9 Å (the cut goes through a plane of O₂, and leaves it partly filled, with O), which ranks 0.08 J/m² behind: valence offset −1.62 eV, conduction offset +2.15 eV, dipole −0.41 eV and work of separation 1.78 J/m², with a bare ionisation energy of 7.17 eV for HfZrO₄ and O–Ga nearest across (its joined cell's furthest atom, of O, moved 0.48 Å)"], "bonding": "shortest distance across 1.94 Å (O–Ga, the film's atom first); contacts within 1.17 times their covalent radii and 0.7 Å of both atoms' shortest: O–Ga 2.7 per nm² at 1.94 Å, Hf–N 5.4 per nm² at 2.10–2.17 Å", "structure": {"cell_A": [[5.45, 0.0, 0.0], [0.0, 6.736, 0.0], [0.0, 0.0, 56.0]], "symbols": "N In Ga N N Ga In N N In Ga N N Ga In N N In Ga N N Ga In N N In Ga N N Ga In N N In Ga N N Ga In N N In Ga N N Ga In N N In Ga N N Ga In N N In Ga N N Ga In N O Zr O O Zr O O Hf O O Hf O O Zr O O Zr O O Hf O O Hf O O Zr O O Zr O O Hf O O Hf O O Zr O O Zr O O Hf O O Hf O O Zr O O Zr O O Hf O O Hf O", "substrate_atoms": 64, "positions_from_the_learned_potential_A": [[4.9, 2.8, 7.4], [2.86, 2.74, 7.5], [2.87, 6.05, 7.73], [4.65, 5.94, 7.38], [1.91, 4.49, 8.2], [5.41, 4.43, 8.23], [5.43, 0.95, 8.23], [2.13, 0.94, 8.39], [4.9, 4.47, 10.21], [2.73, 4.39, 10.27], [2.75, 0.98, 10.32], [4.67, 0.87, 10.3], [1.94, 6.16, 11.14], [5.44, 6.08, 11.19], [5.43, 2.64, 11.21], [2.16, 2.58, 11.27], [4.9, 6.12, 13.09], [2.73, 6.06, 13.13], [2.73, 2.63, 13.16], [4.68, 2.55, 13.21], [1.95, 1.09, 14.04], [0.01, 1.0, 14.09], [0.0, 4.31, 14.13], [2.17, 4.25, 14.16], [4.9, 1.04, 16.0], [2.73, 0.98, 16.03], [2.73, 4.29, 16.06], [4.68, 4.2, 16.11], [1.95, 2.75, 16.95], [0.01, 2.66, 16.99], [0.0, 5.96, 17.03], [2.17, 5.91, 17.06], [4.9, 2.7, 18.9], [2.73, 2.64, 18.93], [2.73, 5.95, 18.97], [4.68, 5.86, 19.01], [1.95, 4.4, 19.85], [0.01, 4.32, 19.9], [0.0, 0.88, 19.93], [2.17, 0.83, 19.97], [4.9, 4.36, 21.8], [2.73, 4.3, 21.83], [2.73, 0.87, 21.87], [4.68, 0.78, 21.92], [1.95, 6.06, 22.75], [0.01, 5.97, 22.8], [0.0, 2.54, 22.83], [2.17, 2.49, 22.87], [4.89, 5.99, 24.68], [2.72, 5.98, 24.75], [2.72, 2.54, 24.75], [4.66, 2.43, 24.82], [1.96, 1.02, 25.65], [0.02, 0.86, 25.64], [5.42, 4.19, 25.74], [2.14, 4.15, 25.76], [4.89, 0.81, 27.48], [2.72, 1.1, 27.67], [2.64, 4.23, 27.66], [4.58, 4.07, 27.74], [1.7, 2.78, 28.67], [5.24, 2.41, 28.54], [0.06, 5.77, 28.63], [2.22, 5.95, 28.5], [5.18, 5.5, 48.62], [5.43, 0.53, 47.67], [1.08, 2.42, 48.0], [3.99, 2.09, 47.71], [5.2, 3.85, 47.51], [4.69, 6.44, 46.08], [1.9, 0.27, 46.97], [2.39, 2.31, 46.32], [1.28, 4.27, 46.13], [3.8, 3.95, 45.95], [2.73, 5.81, 45.57], [3.08, 1.14, 44.8], [0.49, 2.12, 45.16], [0.04, 4.04, 44.24], [1.13, 6.0, 44.16], [3.92, 5.51, 43.82], [4.96, 0.78, 43.91], [4.41, 2.75, 43.1], [1.7, 3.84, 43.04], [2.3, 5.81, 42.38], [1.25, 1.05, 42.24], [3.82, 0.56, 42.0], [2.76, 2.53, 41.86], [3.37, 4.51, 41.19], [0.65, 5.6, 41.14], [0.06, 0.83, 40.44], [1.13, 2.8, 40.32], [3.95, 2.32, 40.07], [5.02, 4.29, 39.96], [4.43, 6.26, 39.25], [1.71, 0.61, 39.2], [2.32, 2.58, 38.53], [1.26, 4.55, 38.4], [3.83, 4.07, 38.15], [2.78, 6.04, 38.02], [3.38, 1.27, 37.34], [0.67, 2.37, 37.29], [0.07, 4.33, 36.59], [1.15, 6.3, 36.47], [3.96, 5.82, 36.23], [5.04, 1.06, 36.11], [4.44, 3.02, 35.4], [1.73, 4.11, 35.35], [2.34, 6.09, 34.69], [1.27, 1.32, 34.52], [3.85, 0.84, 34.29], [2.79, 2.82, 34.15], [3.4, 4.79, 33.5], [0.75, 5.89, 33.38], [0.07, 1.12, 32.72], [1.21, 3.03, 32.56], [4.01, 2.6, 32.41], [5.09, 4.55, 32.24], [4.42, 6.51, 31.61], [1.57, 0.95, 31.2], [2.45, 2.85, 30.71], [1.16, 4.79, 30.71], [3.79, 4.38, 30.54], [2.69, 6.15, 30.53], [3.93, 1.72, 29.79]], "relaxed_positions_A": [[4.9, 2.8, 7.4], [2.86, 2.74, 7.5], [2.87, 6.05, 7.73], [4.65, 5.94, 7.38], [1.91, 4.49, 8.2], [5.41, 4.43, 8.23], [5.43, 0.95, 8.23], [2.13, 0.94, 8.39], [4.9, 4.47, 10.21], [2.73, 4.39, 10.27], [2.75, 0.98, 10.32], [4.67, 0.87, 10.3], [1.94, 6.16, 11.14], [5.44, 6.08, 11.19], [5.43, 2.64, 11.21], [2.16, 2.58, 11.27], [4.9, 6.12, 13.09], [2.73, 6.06, 13.13], [2.73, 2.63, 13.16], [4.68, 2.55, 13.21], [1.95, 1.09, 14.04], [0.01, 1.0, 14.09], [0.0, 4.31, 14.13], [2.17, 4.25, 14.16], [4.9, 1.04, 16.0], [2.73, 0.98, 16.03], [2.73, 4.29, 16.06], [4.68, 4.2, 16.11], [1.95, 2.75, 16.95], [0.01, 2.66, 16.99], [0.0, 5.96, 17.03], [2.17, 5.91, 17.06], [4.9, 2.7, 18.9], [2.73, 2.64, 18.93], [2.73, 5.95, 18.97], [4.68, 5.86, 19.01], [1.95, 4.4, 19.85], [0.01, 4.32, 19.9], [0.0, 0.88, 19.93], [2.17, 0.83, 19.97], [4.9, 4.36, 21.8], [2.73, 4.3, 21.83], [2.73, 0.87, 21.87], [4.68, 0.78, 21.92], [1.95, 6.06, 22.75], [0.01, 5.97, 22.8], [0.0, 2.54, 22.83], [2.17, 2.49, 22.87], [4.89, 5.98, 24.67], [2.72, 5.98, 24.75], [2.72, 2.53, 24.75], [4.67, 2.42, 24.82], [1.96, 1.02, 25.65], [0.02, 0.85, 25.65], [5.42, 4.18, 25.75], [2.14, 4.14, 25.76], [4.89, 0.79, 27.5], [2.72, 1.09, 27.67], [2.64, 4.23, 27.66], [4.58, 4.06, 27.74], [1.71, 2.77, 28.67], [5.25, 2.4, 28.54], [0.06, 5.75, 28.66], [2.21, 5.95, 28.51], [5.18, 5.51, 48.61], [5.43, 0.54, 47.66], [1.08, 2.43, 47.99], [3.99, 2.1, 47.7], [5.2, 3.86, 47.5], [4.68, 6.45, 46.08], [1.9, 0.28, 46.97], [2.38, 2.32, 46.32], [1.28, 4.29, 46.12], [3.8, 3.96, 45.94], [2.72, 5.82, 45.56], [3.08, 1.15, 44.8], [0.48, 2.13, 45.16], [0.04, 4.05, 44.23], [1.13, 6.01, 44.15], [3.91, 5.52, 43.82], [4.96, 0.79, 43.9], [4.41, 2.76, 43.09], [1.7, 3.85, 43.04], [2.3, 5.82, 42.37], [1.25, 1.06, 42.24], [3.82, 0.57, 41.99], [2.76, 2.54, 41.86], [3.36, 4.52, 41.18], [0.65, 5.61, 41.13], [0.05, 0.84, 40.43], [1.13, 2.81, 40.31], [3.94, 2.33, 40.07], [5.02, 4.3, 39.95], [4.42, 6.27, 39.24], [1.71, 0.62, 39.19], [2.31, 2.59, 38.52], [1.26, 4.56, 38.39], [3.83, 4.08, 38.14], [2.78, 6.05, 38.01], [3.38, 1.29, 37.34], [0.66, 2.38, 37.28], [0.07, 4.34, 36.58], [1.14, 6.31, 36.47], [3.96, 5.83, 36.22], [5.03, 1.07, 36.1], [4.44, 3.03, 35.4], [1.72, 4.12, 35.34], [2.34, 6.1, 34.68], [1.27, 1.33, 34.52], [3.85, 0.84, 34.28], [2.78, 2.83, 34.15], [3.39, 4.81, 33.48], [0.74, 5.9, 33.37], [0.06, 1.13, 32.71], [1.21, 3.04, 32.56], [4.0, 2.61, 32.4], [5.08, 4.55, 32.23], [4.43, 6.52, 31.59], [1.56, 0.96, 31.19], [2.45, 2.86, 30.71], [1.16, 4.79, 30.71], [3.79, 4.4, 30.53], [2.69, 6.16, 30.54], [3.94, 1.73, 29.81]], "largest_force_eV_per_A": 0.054}, "notes_on_the_results": {"warnings": ["HfZrO₄'s bare levels, and so the dipole, are those of its partly filled plane, and may be far from a real surface's. So may the line-up, where the crystals hardly bond.", "The crystals have begun to react or mix, and the values include that. These atoms have lost at least half of their shortest bonds to their own crystal, and are bonded to the other: 1 O of HfZrO₄ (from Hf to Ga)."]}, "run_times": ["structure search with the learned potential PET-MAD and D3 (124 atoms): 286 s on 16 vCPUs (Intel Xeon).", "r²SCAN+rVV10 potentials and edges of a bulk crystal in our DFT code, 2 runs (8 to 12 atoms): 4 to 6 s each on 16 vCPUs (AMD EPYC).", "HSE06 band edges of a bulk crystal in our DFT code, 2 runs (8 to 12 atoms): 9 to 22 s each on 16 vCPUs (AMD EPYC).", "r²SCAN+rVV10 relaxation of a slab in our DFT code, 5 runs (60 to 124 atoms): 70 to 337 s each on 16 vCPUs (AMD EPYC, Intel Xeon).", "r²SCAN+rVV10 single point of a slab in our DFT code, 5 runs (60 to 124 atoms): 38 to 242 s each on 16 vCPUs (AMD EPYC, Intel Xeon)."]}